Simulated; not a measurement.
{"formula": "LiEuBS3", "space_group": "Pnma", "property": "magnetic ground state among collinear orders", "method": {"name": "r²SCAN", "program": "dft", "known_error": "On compounds whose moments are Eu's in our tests, it told rightly whether a magnet has a net moment or is an antiferromagnet in 40 of 65, gave a net moment to 25 of the 51 antiferromagnets, and gave moments to all 6 that have no magnetic order. Its competing phases and elements may have used any of our builds. Put on one zero, their energies agreed within 0.13 meV per atom in nine of ten, but about one magnetic run in fifty ended in another state."}, "notes": ["The moments are spins alone, and a site's is that within a sphere whose radius is about 0.4 of its atom's shortest bond.", "r²SCAN can make the volume of a compound of divalent Eu 5% too small.", "r²SCAN puts europium's filled 4f states too high, so the real gap may be much wider than r²SCAN's."], "caution": "Some of these results are doubtful; see the notes after them.", "structure": {"cell": {"a": 7.407, "b": 9.043, "c": 6.922}, "sites": [["Li", "4a", 0, 0, 0], ["Eu", "4c", 0.1427, 0.25, 0.4685], ["B", "4c", 0.2168, 0.25, 0.0398], ["S", "4c", 0.0231, 0.25, 0.8745], ["S", "8d", 0.1912, 0.5778, 0.6364]], "relaxed_in": "r²SCAN", "starting_structure": "a guess, made by putting other elements into another crystal's structure, and relaxing or resizing it with learned potentials"}, "values": {"magnetic_order": "ferromagnetic", "kind_of_order_is_decided_in_this_method": true, "net_moment_μB_per_formula_unit": 7.0, "magnetisation_T": 0.7, "site_moments_μB": {"Eu": 6.81}, "list_of_orders": [{"order": "parallel spins", "energy_meV_per_magnetic_atom": 0}, {"order": "spins opposed in none of the Eu–Eu pairs at 4.78 Å, half at 5.01 Å, half at 5.91 Å and none at 7.41 Å", "energy_meV_per_magnetic_atom": 1.3}, {"order": "spins opposed in half of the Eu–Eu pairs at 4.78 Å, half at 5.01 Å, half at 5.91 Å and none at 7.41 Å", "energy_meV_per_magnetic_atom": 2.2}, {"order": "spins opposed in all of the Eu–Eu pairs at 4.78 Å, all at 5.01 Å, none at 5.91 Å and none at 7.41 Å", "energy_meV_per_magnetic_atom": 2.2}, {"order": "spins opposed in none of the Eu–Eu pairs at 4.78 Å, all at 5.01 Å, all at 5.91 Å and none at 7.41 Å", "energy_meV_per_magnetic_atom": 2.6}]}, "ground_state": {"method": "r²SCAN", "program": "dft", "energy_above_hull_meV_per_atom": 13}, "notes_on_the_results": {"notes": ["By their coarse meshes of k-points, the list's energies can be several meV off.", "Learned potentials relaxed some other structures of this formula and put them higher, and DFT didn't calculate them, so one may still be lower.", "The pairs that S bridges at over 140° are Eu–S–Eu at 5.91 Å (143°).", "This is the lowest state found from 14 collinear starts. The list's distances and energies, per Eu, are from rougher runs with fewer k-points, on the structure relaxed from parallel spins. With the full k-points, and relaxed only where that promised a gain, the best other state lies 1.3 meV per Eu higher. The list leaves out further states, from +2.4 up."]}}